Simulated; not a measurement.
{"formula": "Ti3NbIn2", "space_group": "P-3m1", "property": "orbital make-up of the electronic states", "method": {"name": "r²SCAN, with Löwdin's projections of the states", "program": "our DFT code", "known_error": "In our tests on 61 crystals, our DFT code and VASP agreed within 0.05 eV on a centre and 1 point on a share nine times in ten, but another choice of orbitals often changes a share by 10 to 60% of itself, and typically moves a centre by 0.1 eV, or by 0.3 for an early metal's d and 0.7 for a metal's p."}, "notes": ["Our DFT code projects the states on free atoms' orbitals, made orthogonal by Löwdin's method, and our own script averages over energy, so counts and shares are approximate.", "A shell's centre is the mean energy of the middle 80% of its filled states, over all its element's atoms, and its marks are the means around their 10% and 90% points. Its count includes its share of the bonds, so a formally empty shell has one too.", "Energies are from the Fermi level, and states are counted down to −17 eV. A shell may have gaps between its marks, so its centre is a mean and needn't be a level. Weight in a distant band can pull a mark far out, and the centre too.", "Densities of states are of both spins, and are converged to about 5%, except beside narrow peaks and in dips. Those at the Fermi level are averaged over about 0.1 eV, so beside a steep edge they take in its tail.", "The rest of the states lies in shells that aren't named, such as most elements' outer s, or in no orbital, as between the atoms. Most metals' empty p shells aren't projected on, so their neighbours' counts and shares take in part of that weight.", "These states are calculated without spin–orbit coupling, which would split In 5p."], "caution": "The crystal's structure or ground state is in some doubt; see the notes after the results.", "values": {"filled_shells": {"Ti 3d": {"electrons_per_atom": 2.8, "centre_eV": -1.21, "lower_mark_eV": -3.6, "upper_mark_eV": -0.3}, "Nb 4d": {"electrons_per_atom": 4.5, "centre_eV": -1.24, "lower_mark_eV": -3.5, "upper_mark_eV": -0.4}, "In 5s": {"electrons_per_atom": 1.1, "centre_eV": -6.13, "lower_mark_eV": -7.7, "upper_mark_eV": -3.3}, "In 5p": {"electrons_per_atom": 2.6, "centre_eV": -2.34, "lower_mark_eV": -5.1, "upper_mark_eV": -0.7}}, "states_at_the_fermi_level_per_eV_per_atom": 0.7, "mean_states_per_eV_per_atom_in_ranges_from_the_fermi_level": {"−1.5 to 0 eV": 1.22, "−0.3 to 0 eV": 0.8, "0 to 0.3 eV": 0.57, "0 to 1.5 eV": 1.04}, "shares_at_the_fermi_level_percent": {"Ti 3d": 76, "Nb 4d": 13, "In 5p": 6, "the rest": 5}, "states_at_the_fermi_level_per_eV_per_atom_of_its_element": {"Ti 3d": 1.06, "Nb 4d": 0.55, "In 5s": 0.006, "In 5p": 0.12}}, "structure": {"cell": {"a": 4.682, "c": 5.794}, "sites": [["Ti", "1a", 0, 0, 0], ["Ti", "2d", "1/3", "2/3", 0.3267], ["Nb", "1b", 0, 0, 0.5], ["In", "2d", "1/3", "2/3", 0.8075]], "relaxed_in": "r²SCAN", "starting_structure": "a guess, made by putting other elements into another crystal's structure, and relaxing or resizing it with learned potentials"}, "ground_state": {"method": "r²SCAN", "program": "our DFT code", "energy_above_hull_meV_per_atom": 0, "magnetic_order": "antiferromagnetic", "kind_of_order_is_decided_in_this_method": false}, "notes_on_the_results": {"notes": ["Within 1.5 eV of the Fermi level the density of states, per eV and atom and averaged over about 0.1 eV, is highest (1.81) at +1.35 eV. Within 1.5 eV of the Fermi level it is lowest (0.42) at +0.30 eV.", "The remaining notes are on the crystal's structure and ground state.", "The magnetic order is undecided, since the lowest states are too close to rank with confidence. Only some starts reach its moments, and DFT often gives such a metal moments that the real one lacks, so this one's may not be real."]}, "run_times": {"this_property": ["Our DFT code, r²SCAN single point with density of states (6 atoms, 486 k-points, 3,072-point k-mesh for the density of states, spin-polarised): 61 s on 16 vCPUs (AMD EPYC)."]}}